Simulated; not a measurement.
{"formula": "CeOBr2", "space_group": "P2_1/m", "property": "Bader charges", "method": {"name": "r²SCAN+rVV10, with Bader's analysis of the density", "program": "our DFT code", "known_error": "In our tests on over 100 crystals, our DFT code's and VASP's mean charges of an element differed by 0.01 e in the median, and by about 0.3 e at most, in perchlorates, where our DFT code's match a calculation with all the electrons."}, "notes": ["A Bader charge is not an oxidation state: in a salt it's usually smaller, and in an alloy it also counts how the atoms share the space.", "Our own script averages the atoms' charges, and gives any maximum of the density on a bond between two like atoms of a non-metal or metalloid to those atoms.", "The remaining notes are on the crystal's structure and ground state.", "The gap of a halide in r²SCAN+rVV10 is typically 25 to 35% too narrow, by our tests."], "caution": "The crystal's structure or ground state is in some doubt; see the notes after the results.", "structure": {"cell": {"a": 6.763, "b": 3.8, "c": 8.536, "beta": 115.84}, "sites": [["Ce", "2e", 0.1309, 0.25, 0.3927], ["O", "2e", 0.8571, 0.25, 0.4728], ["Br", "2e", 0.1578, 0.25, 0.8759], ["Br", "2e", 0.5819, 0.25, 0.7026]], "relaxed_in": "r²SCAN+rVV10", "starting_structure": "a guess, made by putting other elements into another crystal's structure, and relaxing or resizing it with learned potentials"}, "values": {"mean_charges_e": {"Ce": 2.23, "O": -1.11, "Br": -0.56}, "mean_basin_volumes_Å3": {"Ce": 17.1, "O": 12.8, "Br": 34.3}}, "ground_state": {"method": "r²SCAN+rVV10", "program": "our DFT code", "energy_above_hull_meV_per_atom": 0, "magnetic_order": "none"}, "notes_on_the_results": {"notes": ["The remaining notes are on the crystal's structure and ground state.", "The crystal's relaxation moved far from the starting structure."]}, "run_times": {"this_property": ["Our DFT code, r²SCAN+rVV10 single point with Bader charges (8 atoms, 200 k-points): 72 s on 4 vCPUs (Intel Xeon)."]}}